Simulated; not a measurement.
{"series": "Core-level shifts of the host's atoms around an interstitial guest next to a vacancy of N in cubic BN", "what_changes": "the guest and the charge, and with them at times the shape or the kind of site", "about": "These values are gathered from the members' own records, and the series may have further members that aren't given here. A pair of members is compared in the methods that have both. The methods disagree on it if two put it in opposite orders, each by more than any stated margin, and it's otherwise too close to tell if one is within that margin. Signs are counted likewise. A percentage is null where the mean size is within the margin. Agreement between methods doesn't show that they're right.", "quantities": [{"quantity": "the B 1s shift of the defect's own B, or else of the one whose bonds it changes most, or if our count of bonds finds none, of the one within 5.5 Å that has the largest initial-state shift, against its own site in the perfect crystal (or, if it's on none, the mean of the sites), in eV", "methods_and_checks": ["Each is a ΔSCF shift in VASP, with a whole core hole, on r²SCAN's structure in a cell of 216 sites, and is positive for a higher binding energy. A small v is a vacancy. This method missed its lab check: r²SCAN's shifts of hosts' atoms were a mean 56% off those measured for the same bonds at surfaces, at interfaces and in films, mostly too large at charged defects and too small at neutral ones, and its shifts of guests were 89% off. That of Si–H in silicon had the wrong sign, and no metal's line was checked. In our test on one pair of gas molecules, the frozen core of this PAW file for B made the B 1s shift 7% larger than all-electron ΔSCF's in PySCF."], "members": [{"member": "v_N–H_i(+2)", "note": "The B is on or near a site of its own, 1.8 Å from the nearest part of the defect, and has 3 N at 1.48 Å. The H fills the vacancy, so this is simply H on that site.", "r²SCAN": 1.85, "HSE06": 2.01, "PBEsol": 1.75}, {"member": "v_N–H_i(0)", "note": "The B is on or near a site of its own, 1.1 Å from the nearest part of the defect, and has 1 H at 1.11 Å and 3 N at 1.54 Å.", "r²SCAN": -2.53, "HSE06": -2.58, "PBEsol": -2.42}], "agreement": {"margin": 0.1, "all methods": {"on_each_member's_sign": {"agree": 2, "disagree": 0}, "on_each_pair's_order": {"agree": 1, "disagree": 0}}, "HSE06 against r²SCAN": {"on_each_member's_sign": {"agree": 2, "disagree": 0}, "on_each_pair's_order": {"agree": 1, "disagree": 0}, "mean_difference": 0.055, "mean_absolute_difference_as_percent_of_the_mean_size": 4.8, "mean_absolute_difference_in_changes_between_members_as_percent_of_their_mean_size": 4.8}, "PBEsol against r²SCAN": {"on_each_member's_sign": {"agree": 2, "disagree": 0}, "on_each_pair's_order": {"agree": 1, "disagree": 0}, "mean_difference": 0.005, "mean_absolute_difference_as_percent_of_the_mean_size": 4.8, "mean_absolute_difference_in_changes_between_members_as_percent_of_their_mean_size": 4.8}}}, {"quantity": "the N 1s shift of any N that is bonded to H, or else of the defect's own N, or else of the one whose bonds it changes most, or if our count of bonds finds none, of the one within 5.5 Å that has the largest initial-state shift, against its own site in the perfect crystal (or, if it's on none, the mean of the sites), in eV", "methods_and_checks": ["Each is a ΔSCF shift in VASP, with a whole core hole, on r²SCAN's structure in a cell of 216 sites, and is positive for a higher binding energy. A small v is a vacancy. This method missed its lab check: r²SCAN's shifts of hosts' atoms were a mean 56% off those measured for the same bonds at surfaces, at interfaces and in films, mostly too large at charged defects and too small at neutral ones, and its shifts of guests were 89% off. That of Si–H in silicon had the wrong sign, and no metal's line was checked."], "members": [{"member": "v_N–H_i(+2)", "note": "The N is on or near a site of its own, 2.5 Å from the nearest part of the defect, and has 4 B at 1.48 to 1.62 Å. It was chosen for its initial-state shift. The H fills the vacancy, so this is simply H on that site.", "r²SCAN": 1.59, "HSE06": 1.61, "PBEsol": 1.56}, {"member": "v_N–H_i(0)", "note": "The N is on or near a site of its own, 2.1 Å from the nearest part of the defect, and has 4 B at 1.52 to 1.56 Å. It was chosen for its initial-state shift.", "r²SCAN": -0.26, "HSE06": -0.27, "PBEsol": -0.25}], "agreement": {"margin": 0.1, "all methods": {"on_each_member's_sign": {"agree": 2, "disagree": 0}, "on_each_pair's_order": {"agree": 1, "disagree": 0}}, "HSE06 against r²SCAN": {"on_each_member's_sign": {"agree": 2, "disagree": 0}, "on_each_pair's_order": {"agree": 1, "disagree": 0}, "mean_difference": 0.005, "mean_absolute_difference_as_percent_of_the_mean_size": 1.6, "mean_absolute_difference_in_changes_between_members_as_percent_of_their_mean_size": 1.6}, "PBEsol against r²SCAN": {"on_each_member's_sign": {"agree": 2, "disagree": 0}, "on_each_pair's_order": {"agree": 1, "disagree": 0}, "mean_difference": -0.01, "mean_absolute_difference_as_percent_of_the_mean_size": 2.2, "mean_absolute_difference_in_changes_between_members_as_percent_of_their_mean_size": 2.2}}}]}